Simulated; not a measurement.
{"material": "Pm-3m NdCd(110) on I4₁/amd SrCu₂O₂(100)", "family": "metals on semiconductors and insulators", "design": {"substrate": "SrCu2O2", "film": "NdCd", "fit": 1}, "method": "One abrupt interface between two stoichiometric slabs in vacuum, at 0 K, with the film strained to the substrate. Indices are on the axes of each space group's standard setting. Each crystal was relaxed beforehand in r²SCAN+rVV10 in VASP. The learned potential PET-MAD ranked its faces and endings, and with D3 chose the arrangement, and but for magnetic metals and some other magnets set the film's thinning and inner displacements and each slab's far face, which DFT holds as they are. r²SCAN+rVV10 in our DFT code (PAW, 480 eV, dipole correction) relaxed up to 6 Å on each side of the interface, and the same atoms of each slab alone, for up to three pairs of endings. The values are those of the pair with the highest work of separation less the cost of its two cuts, which is the potential's less what the bare slabs gain in DFT. Band edges are those of the unstrained bulk crystals in HSE06, plus any spin–orbit shift from r²SCAN in VASP, lined up by the atoms' potentials in each slab's middle, and followed to the interface along any field there.", "check_against_measurements": {"summary": "The barriers were compared with published measurements on 249 pairs, whatever face was measured and with a pair's two barriers related by its measured gap, and were 0.45 eV off for electrons and 0.53 for holes (root mean square), with the largest misses on wide gaps. Their differences between two substrates under one metal beat predicting none, though for electrons only narrowly without the gaps of over 5 eV, but those between two metals on one substrate didn't: they were 0.44 eV off against 0.38, though 70% of those measured at 0.2 eV or more had the right sign. The works were compared with those of 62 pairs, mostly from liquid drops on ceramics or glass and then raised by 28% (the median by which the solid metals' calculated surface energies exceed their liquids' measured surface tensions), and were 0.76 J/m² too high on average, most of all on nitrides, SiC and diamond, and their differences were worse than predicting none (1.04 against 0.54 J/m²). The dipole is unchecked. Where two metals' barriers were calculated to differ by 0.65 eV or more, the measured difference was typically a third of that, so a ranking of metals is the calculation's, and may not hold in real contacts. The 25 electron barriers that were calculated at 0.6 eV or less, with 1.5 eV or more for holes, were 0.5 eV too low on average. About a fifth of the library was added after this comparison: most of its magnets, ordered alloys and semimetals, every crystal of over 24 atoms, and those with Pr, Nd or a noble gas. Eleven electron barriers with those metals, seven of them Cr's, were then 0.77 eV off, or 0.43 without Cr on BN, which was 2.2 eV too low. Three more were stopped unfinished.", "properties": {"electron barrier": {"bar": "missed, with an error in a change of substrate of 0.63 eV, against a bar of 0.40 and 1.31 for predicting no change", "least_change_taken_as_resolved": "0.65 eV"}, "hole barrier": {"bar": "missed, with an error in a change of substrate of 0.80 eV, against a bar of 0.40 and 1.71 for predicting no change", "least_change_taken_as_resolved": "0.8 eV"}}, "failed": {"a barrier's change between two metals on one substrate": "an error of 0.44 eV, against a bar of 0.40 and 0.38 for predicting no change", "work of separation": "an error in a change of 1.04 J/m², against a bar of 0.45 and 0.54 for predicting no change"}}, "known_limit": "Against measurements of liquid metals on crystals with a gap, this method's works of separation did worse than predicting no change. They are those of ideal, clean faces, and can be many times the measured ones, above all on diamond, SiC and nitrides. Our DFT code often warns that a k-mesh, which is shifted off Γ, lacks the crystal's symmetry. For 107 bulk crystals with that warning, the HSE06 gaps were within 0.1 eV of VASP's. Its effect on the slabs is untested.", "warnings": ["The 4f electrons of Nd are held in the core, as for a trivalent atom, by pslibrary's PAW files with an added f projector that was set by agreement with VASP.", "Nothing tests how far the two crystals would react in time, or whether this interface could be grown. Other faces, endings or oxygen contents can give very different values."], "caution": "Some of these results are doubtful; see the notes after them.", "substrate": {"formula": "SrCu2O2", "space_group": "I4_1/amd", "lattice_lengths_A": [5.418, 5.418, 9.833], "face": "(100)", "cells_in_the_ending": 1, "outer_planes_before_relaxing": "Cu, Sr₂Cu₂O₄ at 1.4 Å, Cu₂ at 2.7 Å (the cut goes through a plane of Cu₂, and leaves it partly filled, with Cu)", "on_the_relaxed_bare_face": "each element's outermost atom lies at a depth of 0.0 Å for Cu, 0.4 Å for O and 0.5 Å for Sr", "hse06_gap_eV": 3.09, "r2scan_rvv10_gap_without_spin_orbit_coupling_eV": 2.03, "spin_orbit_coupling_included": true, "bare_ionisation_energy_eV": 4.73, "bare_electron_affinity_eV": 1.64}, "film": {"formula": "NdCd", "space_group": "Pm-3m", "lattice_lengths_A": [3.823, 3.823, 3.823], "face": "(110)", "cells_in_the_ending": 1, "outer_planes_before_relaxing": "NdCd, NdCd at 2.7 Å", "on_the_relaxed_bare_face": "each element's outermost atom lies at a depth of 0.0 Å for Nd and 0.1 Å for Cd", "note": "The lattice lengths are the unstrained crystal's, and the bare levels the strained film's.", "bare_work_function_eV": 3.45}, "fit": "5 cells of NdCd(110) on 2 of SrCu₂O₂(100), with [1-10] along [010], in 106.6 Å² and 190 atoms; the film is strained by +2.9% and +0.2% in the plane and −2.0% along its normal", "values": {"electron_barrier_eV": 0.67, "hole_barrier_eV": 2.42, "work_of_separation_J_per_m2": 1.57, "shortest_distance_across_A": 2.28, "interface_dipole_eV": 1.15}, "standard_errors": {}, "definitions": {"electron_barrier_eV": "The substrate's conduction edge less the Fermi level.", "hole_barrier_eV": "The Fermi level less the substrate's valence edge.", "work_of_separation_J_per_m2": "The energy to part the interface into two relaxed slabs, with the film still strained.", "shortest_distance_across_A": "The shortest distance between an atom of the substrate and one of the film.", "interface_dipole_eV": "How far joining raises the film's levels against the substrate's, from where a common vacuum level puts them."}, "search": ["the learned potential PET-MAD, with D3's dispersion, relaxed 32 placings, and has a work of separation of 1.66 J/m² for this one", "SrCu₂O₂ ends, before relaxing and in one cell of its face, in Cu, Sr₂Cu₂O₄ at 1.4 Å, Cu₂ at 2.7 Å (the cut goes through a plane of Cu₂, and leaves it partly filled, with Cu)", "NdCd ends, before relaxing and in one cell of its face, in NdCd, NdCd at 2.7 Å", "the potential has no spin, and was given La in place of Nd"], "other_endings": [], "bonding": "shortest distance across 2.28 Å (Nd–O, the film's atom first); contacts within 1.17 times their covalent radii and 0.7 Å of both atoms' shortest: Nd–O 3.8 per nm² at 2.28–2.40 Å, Cd–Cu 5.6 per nm² at 2.49–2.93 Å, Nd–Cu 4.7 per nm² at 2.98–3.15 Å, Nd–Sr 0.9 per nm² at 3.48 Å, Cd–Sr 0.9 per nm² at 3.68 Å", "structure": {"cell_A": [[5.418, 0.0, 0.0], [0.0, 19.665, 0.0], [0.0, 0.0, 44.8]], "symbols": "Cu Sr Sr Cu Cu O O O O Cu Cu Sr Sr Cu Cu O O O O Cu Cu Sr Sr Cu Cu O O O O Cu Cu Sr Sr Cu Cu O O O O Cu Cu Sr Sr Cu Cu O O O O Cu Cu Sr Sr Cu Cu O O O O Cu Cu Sr Sr Cu Cu O O O O Cu Cu Sr Sr Cu Cu O O O O Cu Cu Sr Sr Cu Cu O O O O Cu Cu Sr Sr Cu Cu O O O O Cu Cu Sr Sr Cu Cu O O O O Cu Cu Sr Sr Cu Cu O O O O Cu Cu Sr Sr Cu Cu O O O O Cu Cu Sr Sr Cu Cu O O O O Cu Nd Cd Nd Cd Nd Cd Nd Cd Nd Cd Nd Cd Nd Cd Nd Cd Nd Cd Nd Cd Nd Cd Nd Cd Nd Cd Nd Cd Nd Cd Nd Cd Nd Cd Nd Cd Nd Cd Nd Cd Nd Cd Nd Cd Nd Cd Nd Cd Nd Cd", "substrate_atoms": 140, "positions_from_the_learned_potential_A": [[5.42, 0.55, 6.96], [2.71, 2.34, 7.55], [0.0, 4.89, 7.52], [1.36, 8.48, 7.49], [4.05, 8.47, 7.49], [5.42, 2.39, 7.42], [2.7, 4.7, 7.56], [2.71, 19.53, 7.67], [5.42, 7.28, 7.67], [2.71, 5.97, 8.84], [0.0, 1.54, 9.13], [5.42, 7.35, 10.21], [2.71, 19.59, 10.24], [4.06, 3.64, 10.21], [1.36, 3.64, 10.21], [2.71, 7.28, 10.16], [5.42, 9.86, 10.27], [0.0, 4.89, 10.25], [2.71, 2.39, 10.22], [0.0, 1.19, 11.66], [2.71, 6.1, 11.56], [2.71, 2.46, 12.95], [5.42, 4.92, 12.95], [1.35, 8.6, 12.95], [4.06, 8.6, 12.95], [0.0, 2.47, 12.95], [2.71, 4.9, 12.95], [2.71, 0.01, 12.95], [5.42, 7.36, 12.95], [2.71, 6.15, 14.31], [0.0, 1.23, 14.31], [0.0, 7.37, 15.66], [2.71, 0.0, 15.66], [4.06, 3.69, 15.66], [1.35, 3.69, 15.66], [2.71, 7.39, 15.66], [5.42, 9.82, 15.66], [0.0, 4.93, 15.66], [2.71, 2.44, 15.66], [0.0, 1.23, 17.02], [2.71, 6.15, 17.02], [2.71, 2.46, 18.37], [0.0, 4.92, 18.37], [1.35, 8.6, 18.37], [4.06, 8.6, 18.37], [0.0, 2.47, 18.37], [2.71, 4.9, 18.37], [2.71, 0.01, 18.37], [5.42, 7.36, 18.37], [2.71, 6.07, 19.8], [5.42, 1.26, 19.76], [5.42, 7.37, 21.07], [2.71, 19.59, 21.04], [4.07, 3.66, 21.09], [1.36, 3.66, 21.09], [2.71, 7.31, 21.17], [0.0, 9.79, 21.05], [0.0, 4.91, 21.08], [2.71, 2.41, 21.13], [0.01, 1.27, 22.5], [2.71, 6.2, 22.63], [2.72, 2.43, 23.67], [0.0, 5.03, 23.69], [1.29, 8.79, 24.1], [4.14, 8.79, 24.11], [0.01, 2.58, 23.78], [2.71, 5.12, 24.14], [2.71, 19.58, 24.02], [0.0, 7.53, 23.61], [0.02, 2.65, 25.73], [5.42, 10.38, 6.96], [2.71, 12.17, 7.55], [0.0, 14.72, 7.52], [1.36, 18.31, 7.49], [4.05, 18.31, 7.49], [5.42, 12.22, 7.42], [2.7, 14.53, 7.56], [2.71, 9.7, 7.67], [5.42, 17.12, 7.67], [2.71, 15.8, 8.84], [0.0, 11.37, 9.13], [5.42, 17.18, 10.21], [2.71, 9.76, 10.24], [4.06, 13.48, 10.21], [1.36, 13.48, 10.21], [2.71, 17.11, 10.16], [5.42, 0.03, 10.27], [0.0, 14.72, 10.25], [2.71, 12.22, 10.22], [0.0, 11.02, 11.66], [2.71, 15.93, 11.56], [2.71, 12.29, 12.95], [5.42, 14.75, 12.95], [1.35, 18.44, 12.95], [4.06, 18.44, 12.95], [0.0, 12.3, 12.95], [2.71, 14.74, 12.95], [2.71, 9.85, 12.95], [5.42, 17.19, 12.95], [2.71, 15.98, 14.31], [0.0, 11.06, 14.31], [0.0, 17.21, 15.66], [2.71, 9.83, 15.66], [4.06, 13.52, 15.66], [1.35, 13.52, 15.66], [2.71, 17.22, 15.66], [5.42, 19.65, 15.66], [0.0, 14.76, 15.66], [2.71, 12.28, 15.66], [0.0, 11.06, 17.02], [2.71, 15.98, 17.02], [2.71, 12.29, 18.37], [0.0, 14.75, 18.37], [1.35, 18.44, 18.37], [4.06, 18.44, 18.37], [0.0, 12.3, 18.37], [2.71, 14.74, 18.37], [2.71, 9.85, 18.37], [5.42, 17.19, 18.37], [2.71, 15.86, 19.84], [0.0, 11.05, 19.7], [5.41, 17.2, 20.97], [2.71, 9.76, 20.99], [4.06, 13.53, 21.03], [1.36, 13.54, 21.03], [2.71, 17.09, 21.22], [5.41, 0.03, 21.14], [5.42, 14.75, 21.07], [2.71, 12.26, 21.02], [0.0, 11.02, 22.4], [2.7, 16.02, 22.74], [2.7, 12.39, 23.51], [5.41, 14.81, 23.76], [1.33, 18.36, 23.78], [4.09, 18.36, 23.8], [5.41, 12.31, 23.68], [2.69, 14.79, 24.17], [2.71, 10.01, 24.18], [0.0, 17.19, 23.39], [5.41, 10.95, 25.13], [2.71, 2.92, 37.84], [5.42, 4.89, 37.57], [5.41, 2.92, 34.92], [2.7, 4.89, 35.2], [2.7, 2.92, 32.24], [5.41, 4.89, 32.24], [5.4, 2.92, 29.65], [2.68, 5.26, 29.32], [2.7, 2.99, 27.24], [5.42, 5.01, 27.11], [2.71, 6.86, 37.84], [5.42, 8.82, 37.57], [5.41, 6.85, 34.92], [2.7, 8.82, 35.2], [2.7, 6.85, 32.24], [5.41, 8.82, 32.24], [5.39, 6.97, 29.51], [2.68, 8.71, 29.21], [2.71, 6.58, 25.93], [5.41, 8.69, 26.81], [2.71, 10.79, 37.84], [5.42, 12.75, 37.57], [5.41, 10.78, 34.92], [2.7, 12.76, 35.2], [2.7, 10.79, 32.24], [5.41, 12.75, 32.24], [5.4, 10.79, 29.53], [2.69, 12.77, 29.19], [2.7, 10.55, 26.54], [5.4, 12.87, 26.95], [2.71, 14.72, 37.84], [5.42, 16.69, 37.57], [5.41, 14.71, 34.92], [2.7, 16.69, 35.2], [2.7, 14.72, 32.24], [5.41, 16.69, 32.24], [5.4, 14.74, 29.5], [2.68, 16.8, 29.24], [2.69, 14.95, 26.47], [5.38, 16.96, 26.9], [2.71, 18.66, 37.84], [5.42, 0.95, 37.57], [5.41, 18.65, 34.92], [2.7, 0.96, 35.2], [2.7, 18.65, 32.24], [5.41, 0.95, 32.24], [5.39, 18.51, 29.72], [2.68, 0.72, 29.44], [2.67, 18.97, 26.35], [5.37, 0.68, 27.29]], "relaxed_positions_A": [[5.42, 0.55, 6.96], [2.71, 2.34, 7.55], [0.0, 4.89, 7.52], [1.36, 8.48, 7.49], [4.05, 8.47, 7.49], [5.42, 2.39, 7.42], [2.7, 4.7, 7.56], [2.71, 19.53, 7.67], [5.42, 7.28, 7.67], [2.71, 5.97, 8.84], [0.0, 1.54, 9.13], [5.42, 7.35, 10.21], [2.71, 19.59, 10.24], [4.06, 3.64, 10.21], [1.36, 3.64, 10.21], [2.71, 7.28, 10.16], [5.42, 9.86, 10.27], [0.0, 4.89, 10.25], [2.71, 2.39, 10.22], [0.0, 1.19, 11.66], [2.71, 6.1, 11.56], [2.71, 2.46, 12.95], [5.42, 4.92, 12.95], [1.35, 8.6, 12.95], [4.06, 8.6, 12.95], [0.0, 2.47, 12.95], [2.71, 4.9, 12.95], [2.71, 0.01, 12.95], [5.42, 7.36, 12.95], [2.71, 6.15, 14.31], [0.0, 1.23, 14.31], [0.0, 7.37, 15.66], [2.71, 0.0, 15.66], [4.06, 3.69, 15.66], [1.35, 3.69, 15.66], [2.71, 7.39, 15.66], [5.42, 9.82, 15.66], [0.0, 4.93, 15.66], [2.71, 2.44, 15.66], [0.0, 1.23, 17.02], [2.71, 6.15, 17.02], [2.71, 2.46, 18.37], [0.0, 4.92, 18.37], [1.35, 8.6, 18.37], [4.06, 8.6, 18.37], [0.0, 2.47, 18.37], [2.71, 4.9, 18.37], [2.71, 0.01, 18.37], [5.42, 7.36, 18.37], [2.71, 6.09, 19.77], [5.42, 1.25, 19.75], [5.42, 7.38, 21.02], [2.71, 19.59, 21.09], [4.07, 3.64, 21.09], [1.35, 3.64, 21.09], [2.71, 7.36, 21.1], [-0.0, 9.81, 21.04], [-0.0, 4.89, 21.03], [2.71, 2.4, 21.14], [-0.0, 1.32, 22.44], [2.71, 6.37, 22.64], [2.71, 2.47, 23.75], [-0.0, 5.13, 23.68], [1.29, 8.81, 24.06], [4.12, 8.81, 24.06], [-0.0, 2.68, 23.65], [2.71, 5.26, 24.09], [2.71, 19.54, 24.1], [-0.0, 7.59, 23.48], [-0.0, 2.72, 25.61], [5.42, 10.38, 6.96], [2.71, 12.17, 7.55], [0.0, 14.72, 7.52], [1.36, 18.31, 7.49], [4.05, 18.31, 7.49], [5.42, 12.22, 7.42], [2.7, 14.53, 7.56], [2.71, 9.7, 7.67], [5.42, 17.12, 7.67], [2.71, 15.8, 8.84], [0.0, 11.37, 9.13], [5.42, 17.18, 10.21], [2.71, 9.76, 10.24], [4.06, 13.48, 10.21], [1.36, 13.48, 10.21], [2.71, 17.11, 10.16], [5.42, 0.03, 10.27], [0.0, 14.72, 10.25], [2.71, 12.22, 10.22], [0.0, 11.02, 11.66], [2.71, 15.93, 11.56], [2.71, 12.29, 12.95], [5.42, 14.75, 12.95], [1.35, 18.44, 12.95], [4.06, 18.44, 12.95], [0.0, 12.3, 12.95], [2.71, 14.74, 12.95], [2.71, 9.85, 12.95], [5.42, 17.19, 12.95], [2.71, 15.98, 14.31], [0.0, 11.06, 14.31], [0.0, 17.21, 15.66], [2.71, 9.83, 15.66], [4.06, 13.52, 15.66], [1.35, 13.52, 15.66], [2.71, 17.22, 15.66], [5.42, 19.65, 15.66], [0.0, 14.76, 15.66], [2.71, 12.28, 15.66], [0.0, 11.06, 17.02], [2.71, 15.98, 17.02], [2.71, 12.29, 18.37], [0.0, 14.75, 18.37], [1.35, 18.44, 18.37], [4.06, 18.44, 18.37], [0.0, 12.3, 18.37], [2.71, 14.74, 18.37], [2.71, 9.85, 18.37], [5.42, 17.19, 18.37], [2.71, 15.87, 19.83], [-0.0, 11.04, 19.69], [5.42, 17.19, 20.99], [2.71, 9.79, 21.06], [4.06, 13.52, 21.03], [1.36, 13.52, 21.03], [2.71, 17.09, 21.21], [5.42, 0.03, 21.13], [5.42, 14.74, 21.05], [2.71, 12.27, 21.01], [-0.0, 11.05, 22.37], [2.71, 16.0, 22.73], [2.71, 12.42, 23.56], [5.41, 14.83, 23.81], [1.32, 18.35, 23.81], [4.09, 18.35, 23.81], [5.42, 12.34, 23.63], [2.7, 14.82, 24.18], [2.71, 10.03, 24.16], [-0.0, 17.19, 23.39], [5.41, 10.94, 25.09], [2.7, 2.89, 37.61], [5.41, 4.85, 37.35], [5.4, 2.88, 34.69], [2.7, 4.86, 34.97], [2.7, 2.88, 32.02], [5.41, 4.85, 32.02], [5.41, 2.87, 29.49], [2.69, 5.12, 29.29], [2.7, 2.89, 27.2], [5.42, 4.92, 27.01], [2.7, 6.82, 37.61], [5.41, 8.78, 37.35], [5.4, 6.81, 34.69], [2.7, 8.79, 34.97], [2.7, 6.82, 32.02], [5.41, 8.78, 32.02], [5.4, 6.91, 29.34], [2.69, 8.69, 29.22], [2.71, 6.48, 26.02], [5.41, 8.6, 26.68], [2.7, 10.75, 37.61], [5.41, 12.72, 37.35], [5.4, 10.75, 34.69], [2.7, 12.72, 34.97], [2.7, 10.75, 32.02], [5.41, 12.72, 32.02], [5.41, 10.74, 29.36], [2.7, 12.72, 29.14], [2.7, 10.47, 26.51], [5.41, 12.85, 26.86], [2.7, 14.69, 37.61], [5.41, 16.65, 37.35], [5.4, 14.68, 34.69], [2.7, 16.65, 34.97], [2.7, 14.68, 32.02], [5.41, 16.65, 32.02], [5.41, 14.74, 29.34], [2.7, 16.75, 29.24], [2.7, 14.88, 26.49], [5.41, 16.92, 26.83], [2.7, 18.62, 37.61], [5.41, 0.92, 37.35], [5.4, 18.61, 34.69], [2.7, 0.92, 34.97], [2.7, 18.62, 32.02], [5.41, 0.92, 32.02], [5.4, 18.57, 29.5], [2.69, 0.72, 29.4], [2.7, 18.87, 26.4], [5.41, 0.67, 27.03]], "largest_force_eV_per_A": 0.006}, "notes_on_the_results": {"warnings": ["The slab of SrCu₂O₂ carries a field, by which its levels are put 0.21 eV lower at the interface than in its middle. The values are less sure for that.", "SrCu₂O₂'s bare levels, and so the dipole, are those of its partly filled plane, and may be far from a real surface's. So may the line-up, where the crystals hardly bond.", "The joined cell has rearranged, moving an atom of Cu in SrCu₂O₂ by 1.6 Å, and another search could end elsewhere."]}, "run_times": ["structure search with the learned potential PET-MAD and D3 (190 atoms): 294 s on 16 vCPUs (AMD EPYC).", "r²SCAN+rVV10 potentials and edges of a bulk crystal in our DFT code (10 atoms): 8 s on 16 vCPUs (Intel Xeon).", "HSE06 band edges of a bulk crystal in our DFT code (10 atoms): 11 s on 16 vCPUs (AMD EPYC).", "r²SCAN+rVV10 relaxation of a slab in our DFT code, 4 runs (50 to 190 atoms): 169 to 4,332 s each on 16 vCPUs (Intel Xeon).", "r²SCAN+rVV10 single point of a slab in our DFT code (190 atoms): 307 s on 60 vCPUs (AMD EPYC).", "r²SCAN+rVV10 single point of a slab in our DFT code, 2 runs (50 to 140 atoms): 95 to 468 s each on 16 vCPUs (Intel Xeon)."]}